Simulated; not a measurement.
{"material": "P6/mmm TaB₂(10-11) on P3₁21 Te(10-10)", "family": "metals on semiconductors and insulators", "design": {"substrate": "Te", "film": "TaB2", "fit": 1}, "method": "One abrupt interface between two stoichiometric slabs in vacuum, at 0 K, with the film strained to the substrate. Indices are on the axes of each space group's standard setting. Each crystal was relaxed beforehand in r²SCAN+rVV10 in VASP. The learned potential PET-MAD ranked its faces and endings, and with D3 chose the arrangement, and but for magnetic metals and some other magnets set the film's thinning and inner displacements and each slab's far face, which DFT holds as they are. r²SCAN+rVV10 in our DFT code (PAW, 480 eV, dipole correction) relaxed up to 6 Å on each side of the interface, and the same atoms of each slab alone, for up to three pairs of endings. The values are those of the pair with the highest work of separation less the cost of its two cuts, which is the potential's less what the bare slabs gain in DFT. Band edges are those of the unstrained bulk crystals in HSE06, plus any spin–orbit shift from r²SCAN in VASP, lined up by the atoms' potentials in each slab's middle, and followed to the interface along any field there.", "check_against_measurements": {"summary": "The barriers were compared with published measurements on 249 pairs, whatever face was measured and with a pair's two barriers related by its measured gap, and were 0.45 eV off for electrons and 0.53 for holes (root mean square), with the largest misses on wide gaps. Their differences between two substrates under one metal beat predicting none, though for electrons only narrowly without the gaps of over 5 eV, but those between two metals on one substrate didn't: they were 0.44 eV off against 0.38, though 70% of those measured at 0.2 eV or more had the right sign. The works were compared with those of 62 pairs, mostly from liquid drops on ceramics or glass and then raised by 28% (the median by which the solid metals' calculated surface energies exceed their liquids' measured surface tensions), and were 0.76 J/m² too high on average, most of all on nitrides, SiC and diamond, and their differences were worse than predicting none (1.04 against 0.54 J/m²). The dipole is unchecked. Where two metals' barriers were calculated to differ by 0.65 eV or more, the measured difference was typically a third of that, so a ranking of metals is the calculation's, and may not hold in real contacts. The 25 electron barriers that were calculated at 0.6 eV or less, with 1.5 eV or more for holes, were 0.5 eV too low on average. About a fifth of the library was added after this comparison: most of its magnets, ordered alloys and semimetals, every crystal of over 24 atoms, and those with Pr, Nd or a noble gas. Eleven electron barriers with those metals, seven of them Cr's, were then 0.77 eV off, or 0.43 without Cr on BN, which was 2.2 eV too low. Three more were stopped unfinished.", "properties": {"electron barrier": {"bar": "missed, with an error in a change of substrate of 0.63 eV, against a bar of 0.40 and 1.31 for predicting no change", "least_change_taken_as_resolved": "0.65 eV"}, "hole barrier": {"bar": "missed, with an error in a change of substrate of 0.80 eV, against a bar of 0.40 and 1.71 for predicting no change", "least_change_taken_as_resolved": "0.8 eV"}}, "failed": {"a barrier's change between two metals on one substrate": "an error of 0.44 eV, against a bar of 0.40 and 0.38 for predicting no change", "work of separation": "an error in a change of 1.04 J/m², against a bar of 0.45 and 0.54 for predicting no change"}}, "known_limit": "Against measurements of liquid metals on crystals with a gap, this method's works of separation did worse than predicting no change. They are those of ideal, clean faces, and can be many times the measured ones, above all on diamond, SiC and nitrides.", "warnings": ["Nothing tests how far the two crystals would react in time, or whether this interface could be grown. Other faces, endings or oxygen contents can give very different values."], "caution": "Some of these results are doubtful; see the notes after them.", "substrate": {"formula": "Te", "space_group": "P3_121", "lattice_lengths_A": [4.467, 4.467, 5.95], "face": "(10-10)", "cells_in_the_ending": 1, "outer_planes_before_relaxing": "Te, Te at 1.0 Å, Te at 2.1 Å", "hse06_gap_eV": 0.41, "r2scan_rvv10_gap_without_spin_orbit_coupling_eV": 0.34, "spin_orbit_coupling_included": true, "bare_ionisation_energy_eV": 4.7, "bare_electron_affinity_eV": 4.29}, "film": {"formula": "TaB2", "space_group": "P6/mmm", "lattice_lengths_A": [3.082, 3.082, 3.31], "face": "(10-11)", "cells_in_the_ending": 1, "outer_planes_before_relaxing": "B, Ta at 0.3 Å, B at 0.7 Å, B at 2.1 Å", "on_the_relaxed_bare_face": "each element's outermost atom lies at a depth of 0.0 Å for B and 0.4 Å for Ta", "note": "The lattice lengths are the unstrained crystal's, and the bare levels the strained film's.", "bare_work_function_eV": 4.5}, "fit": "4 cells of TaB₂(10-11) on 2 of Te(10-10), with [2-1-1-3] along [1-210], in 53.2 Å² and 108 atoms; the film is strained by +3.1% and −1.7% in the plane and −0.4% along its normal", "values": {"electron_barrier_eV": 0.02, "hole_barrier_eV": 0.39, "work_of_separation_J_per_m2": 1.11, "shortest_distance_across_A": 2.25, "interface_dipole_eV": 0.18}, "standard_errors": {"electron_barrier_eV": 0.2, "hole_barrier_eV": 0.2, "interface_dipole_eV": 0.2}, "definitions": {"electron_barrier_eV": "The substrate's conduction edge less the Fermi level.", "hole_barrier_eV": "The Fermi level less the substrate's valence edge.", "work_of_separation_J_per_m2": "The energy to part the interface into two relaxed slabs, with the film still strained.", "shortest_distance_across_A": "The shortest distance between an atom of the substrate and one of the film.", "interface_dipole_eV": "How far joining raises the film's levels against the substrate's, from where a common vacuum level puts them.", "standard_errors": "Rough allowances for tied endings, a field in a slab, charge in r²SCAN's bands or a semimetal's gap on the k-mesh. They aren't statistical, and leave out the method's own error."}, "search": ["the learned potential PET-MAD, with D3's dispersion, relaxed 32 placings, and has a work of separation of 1.45 J/m² for this one", "Te ends, before relaxing and in one cell of its face, in Te, Te at 1.0 Å, Te at 2.1 Å", "TaB₂ ends, before relaxing and in one cell of its face, in B, Ta at 0.3 Å, B at 0.7 Å, B at 2.1 Å"], "other_endings": [], "bonding": "shortest distance across 2.25 Å (B–Te, the film's atom first); contacts within 1.17 times their covalent radii and 0.7 Å of both atoms' shortest: B–Te 3.8 per nm² at 2.25–2.26 Å, Ta–Te 9.4 per nm² at 2.80–2.96 Å", "structure": {"cell_A": [[4.467, 0.0, 0.0], [0.0, 11.901, 0.0], [0.0, 0.0, 48.0]], "symbols": "Te Te Te Te Te Te Te Te Te Te Te Te Te Te Te Te Te Te Te Te Te Te Te Te Te Te Te Te Te Te Te Te Te Te Te Te B Ta B B Ta B B Ta B B Ta B B Ta B B Ta B B Ta B B Ta B B Ta B B Ta B B Ta B B Ta B B Ta B B Ta B B Ta B B Ta B B Ta B B Ta B B Ta B B Ta B B Ta B B Ta B B Ta B B Ta B", "substrate_atoms": 36, "positions_from_the_learned_potential_A": [[2.75, 11.79, 6.63], [1.07, 1.9, 7.54], [2.82, 3.88, 8.65], [0.57, 11.89, 10.55], [3.28, 1.98, 11.56], [0.59, 3.97, 12.59], [2.83, 0.0, 14.4], [1.05, 1.98, 15.43], [2.83, 3.97, 16.45], [0.59, 0.0, 18.27], [3.28, 1.98, 19.3], [0.59, 3.97, 20.32], [2.83, 0.0, 22.14], [1.05, 1.98, 23.16], [3.13, 4.38, 24.42], [0.62, 0.51, 25.58], [2.93, 2.2, 26.96], [0.67, 3.86, 28.03], [2.75, 5.84, 6.63], [1.07, 7.85, 7.54], [2.82, 9.83, 8.65], [0.57, 5.94, 10.55], [3.28, 7.93, 11.56], [0.59, 9.92, 12.59], [2.83, 5.95, 14.4], [1.05, 7.93, 15.43], [2.83, 9.92, 16.45], [0.59, 5.95, 18.27], [3.28, 7.93, 19.3], [0.59, 9.92, 20.32], [2.83, 5.95, 22.14], [1.05, 7.93, 23.16], [3.13, 10.19, 24.31], [0.19, 6.7, 25.48], [2.75, 7.39, 28.52], [1.52, 10.75, 28.5], [3.24, 0.98, 41.37], [2.15, 10.76, 40.96], [4.39, 11.62, 41.11], [0.93, 0.1, 39.35], [3.17, 0.95, 38.98], [0.92, 1.8, 38.67], [3.09, 11.12, 37.28], [0.84, 0.06, 36.94], [3.05, 0.91, 36.59], [4.08, 1.3, 35.22], [2.94, 11.06, 34.87], [0.69, 0.01, 34.53], [1.73, 0.41, 33.16], [3.95, 1.26, 32.84], [2.83, 11.03, 32.45], [3.84, 11.44, 30.99], [1.6, 0.39, 30.84], [3.84, 1.21, 30.47], [4.35, 9.9, 41.37], [3.26, 7.79, 40.96], [1.04, 8.64, 41.11], [2.05, 9.02, 39.35], [4.28, 9.87, 38.98], [2.03, 10.72, 38.67], [4.2, 8.15, 37.28], [1.95, 8.99, 36.94], [4.17, 9.83, 36.59], [0.73, 10.22, 35.22], [4.06, 8.1, 34.87], [1.81, 8.93, 34.52], [2.85, 9.33, 33.13], [0.61, 10.18, 32.79], [3.95, 8.05, 32.44], [0.49, 8.43, 30.98], [2.72, 9.29, 30.76], [0.4, 10.11, 30.34], [1.0, 6.93, 41.37], [4.38, 4.81, 40.96], [2.16, 5.67, 41.11], [3.16, 6.05, 39.35], [0.93, 6.9, 38.98], [3.15, 7.75, 38.67], [0.85, 5.17, 37.28], [3.07, 6.01, 36.94], [0.82, 6.86, 36.59], [1.84, 7.25, 35.22], [0.71, 5.12, 34.88], [2.92, 5.96, 34.53], [3.97, 6.36, 33.16], [1.73, 7.2, 32.79], [0.6, 5.07, 32.48], [1.6, 5.44, 30.98], [3.83, 6.27, 30.84], [1.52, 7.11, 30.36], [2.12, 3.95, 41.37], [1.03, 1.84, 40.96], [3.27, 2.69, 41.11], [4.28, 3.07, 39.35], [2.05, 3.92, 38.98], [4.27, 4.77, 38.67], [1.97, 2.19, 37.28], [4.19, 3.04, 36.94], [1.94, 3.88, 36.59], [2.96, 4.27, 35.22], [1.83, 2.14, 34.88], [4.04, 2.99, 34.54], [0.62, 3.38, 33.16], [2.84, 4.22, 32.84], [1.71, 2.11, 32.47], [2.74, 2.49, 30.9], [0.49, 3.33, 30.79], [2.72, 4.18, 30.47]], "relaxed_positions_A": [[2.75, 11.79, 6.63], [1.07, 1.9, 7.54], [2.82, 3.88, 8.65], [0.57, 11.89, 10.55], [3.28, 1.98, 11.56], [0.59, 3.97, 12.59], [2.83, 0.0, 14.4], [1.05, 1.98, 15.43], [2.83, 3.97, 16.45], [0.59, 0.0, 18.27], [3.28, 1.98, 19.3], [0.59, 3.97, 20.32], [2.83, 0.0, 22.14], [1.05, 1.98, 23.16], [3.13, 4.28, 24.37], [0.62, 0.42, 25.53], [3.2, 2.15, 26.88], [0.72, 3.85, 27.98], [2.75, 5.84, 6.63], [1.07, 7.85, 7.54], [2.82, 9.83, 8.65], [0.57, 5.94, 10.55], [3.28, 7.93, 11.56], [0.59, 9.92, 12.59], [2.83, 5.95, 14.4], [1.05, 7.93, 15.43], [2.83, 9.92, 16.45], [0.59, 5.95, 18.27], [3.28, 7.93, 19.3], [0.59, 9.92, 20.32], [2.83, 5.95, 22.14], [1.05, 7.93, 23.16], [2.99, 10.03, 24.21], [0.3, 6.58, 25.49], [2.76, 7.42, 28.51], [1.53, 10.8, 28.5], [3.19, 1.0, 41.4], [2.1, 10.78, 40.99], [4.35, 11.64, 41.13], [0.88, 0.12, 39.37], [3.12, 0.97, 39.0], [0.87, 1.81, 38.69], [3.04, 11.14, 37.3], [0.79, 0.08, 36.96], [3.01, 0.93, 36.62], [4.03, 1.32, 35.24], [2.91, 11.09, 34.89], [0.66, 0.03, 34.54], [1.71, 0.45, 33.16], [3.93, 1.29, 32.86], [2.8, 11.07, 32.44], [3.83, 11.46, 30.98], [1.6, 0.43, 30.84], [3.83, 1.24, 30.46], [4.31, 9.92, 41.4], [3.22, 7.8, 40.99], [1.0, 8.66, 41.13], [2.0, 9.04, 39.37], [4.24, 9.89, 39.0], [1.99, 10.74, 38.69], [4.16, 8.16, 37.3], [1.91, 9.01, 36.96], [4.13, 9.85, 36.62], [0.68, 10.24, 35.24], [4.02, 8.12, 34.89], [1.77, 8.96, 34.52], [2.82, 9.36, 33.14], [0.58, 10.21, 32.81], [3.92, 8.07, 32.43], [0.47, 8.47, 30.97], [2.72, 9.32, 30.77], [0.38, 10.14, 30.34], [0.96, 6.95, 41.4], [4.34, 4.83, 40.99], [2.11, 5.68, 41.13], [3.12, 6.07, 39.37], [0.89, 6.92, 39.0], [3.11, 7.76, 38.69], [0.81, 5.19, 37.3], [3.03, 6.03, 36.96], [0.78, 6.88, 36.62], [1.8, 7.27, 35.24], [0.68, 5.14, 34.92], [2.89, 5.99, 34.54], [3.94, 6.38, 33.17], [1.7, 7.24, 32.83], [0.58, 5.09, 32.47], [1.58, 5.47, 30.96], [3.81, 6.31, 30.86], [1.49, 7.14, 30.35], [2.08, 3.97, 41.4], [0.99, 1.85, 40.99], [3.23, 2.71, 41.13], [4.23, 3.09, 39.37], [2.01, 3.94, 39.0], [4.22, 4.79, 38.69], [1.93, 2.21, 37.3], [4.14, 3.06, 36.96], [1.89, 3.9, 36.62], [2.92, 4.29, 35.24], [1.79, 2.17, 34.92], [4.02, 3.01, 34.56], [0.6, 3.41, 33.17], [2.82, 4.25, 32.87], [1.69, 2.15, 32.48], [2.72, 2.52, 30.82], [0.48, 3.37, 30.8], [2.71, 4.22, 30.49]], "largest_force_eV_per_A": 0.068}, "notes_on_the_results": {"warnings": ["The Fermi level has reached r²SCAN's own conduction band, whose carriers hold it back, so the barriers are less sure. The edges are read just behind the relaxed atoms.", "The joined cell has rearranged, moving an atom of Te in Te by 1.7 Å, and another search could end elsewhere.", "The crystals have begun to react or mix, and the values include that. These atoms have lost at least half of their shortest bonds to their own crystal, and are bonded to the other: 1 Te of Te (from Te to B)."]}, "run_times": ["structure search with the learned potential PET-MAD and D3 (108 atoms): 210 s on 16 vCPUs (AMD EPYC).", "r²SCAN+rVV10 potentials and edges of a bulk crystal in our DFT code (3 atoms): 4 s on 16 vCPUs (AMD EPYC).", "HSE06 band edges of a bulk crystal in our DFT code (3 atoms): 7 s on 16 vCPUs (AMD EPYC).", "r²SCAN+rVV10 relaxation of a slab in our DFT code, 3 runs (36 to 108 atoms): 44 to 261 s each on 16 vCPUs (AMD EPYC).", "r²SCAN+rVV10 single point of a slab in our DFT code, 3 runs (36 to 108 atoms): 56 to 265 s each on 16 vCPUs (AMD EPYC)."]}